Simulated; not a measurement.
{"formula": "Zr2AlSn3", "space_group": "Amm2", "property": "Bader charges", "method": {"name": "r²SCAN, with Bader's analysis of the density", "program": "our DFT code", "known_error": "In our tests on over 100 crystals, our DFT code's and VASP's mean charges of an element differed by 0.01 e in the median, and by about 0.3 e at most, in perchlorates, where our DFT code's match a calculation with all the electrons."}, "notes": ["Sites are numbered by element in the order of the structure's list, and are given only where an element's atoms differ by 0.05 e or more.", "A Bader charge is not an oxidation state: in a salt it's usually smaller, and in an alloy it also counts how the atoms share the space.", "Our own script averages the atoms' charges, and gives any maximum of the density on a bond between two like atoms of a non-metal or metalloid to those atoms.", "Electrons between the atoms, as in an electride, count as an atom's unless the density has a maximum there.", "The values leave out spin–orbit coupling."], "structure": {"cell": {"a": 4.124, "b": 4.069, "c": 15.582}, "sites": [["Zr", "2a", 0, 0, 0], ["Zr", "2b", 0.5, 0, 0.2039], ["Al", "2a", 0, 0, 0.3504], ["Sn", "2a", 0, 0, 0.6711], ["Sn", "2b", 0.5, 0, 0.5326], ["Sn", "2b", 0.5, 0, 0.853]], "relaxed_in": "r²SCAN", "starting_structure": "a guess, made by putting other elements into a structure that a learned potential had relaxed, and scaling its cell"}, "values": {"mean_charges_e": {"Zr": 1.21, "Al": 0.26, "Sn": -0.9}, "charges_of_unlike_sites_e": {"Sn1": -0.84, "Sn2": -0.82, "Sn3": -1.03}, "mean_basin_volumes_Å3": {"Zr": 16.6, "Al": 16.9, "Sn": 26.8}}, "ground_state": {"method": "r²SCAN", "program": "our DFT code", "energy_above_hull_meV_per_atom": 21, "magnetic_order": "none"}, "run_times": {"this_property": ["Our DFT code, r²SCAN single point with Bader charges (6 atoms, 672 k-points): 34 s on 4 vCPUs (AMD EPYC)."]}}